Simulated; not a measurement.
{"material": "amorphous Si₅₆Mg₃₉Al₅ oxide", "family": "silicate, aluminate and oxynitride glasses", "design": {"Al": 5, "Mg": 39, "Sr": 0, "La": 0, "Y": 0, "Sc": 0, "Ta": 0, "Ti": 0, "nitrogen": 0}, "nominal_atomic_percent": {"Si": 21.66, "Mg": 15.09, "Al": 1.93, "O": 61.31}, "method": "One small cell of this glass, which a learned potential quenched from the melt. r²SCAN in the DFT code relaxed the atoms without spin, in a cell whose volume the potential had set, and HSE06 was run on the result. A gap lies between a cell's highest filled and lowest empty levels at Γ, so tail and defect states count. The formation energy is from the elements' crystals and O₂ and N₂ molecules, with no correction. The quench is many orders of magnitude faster than any real melt's, and the glass has no hydrogen or pores, so a deposited film may be denser or lighter. This composition may crystallise or unmix when it is really melted.", "check_against_measurements": "None of these values has been checked against measurements.", "atoms_in_the_cell": {"Al": 2, "Mg": 12, "O": 51, "Si": 18}, "shows_crystalline_order": false, "formation_energy_ev_per_atom": -2.934, "r2scan_gap_ev": 4.723, "hse06_gap_ev": 5.826, "relaxation": {"converged": true, "steps": 6, "energy_change_ev": -0.072, "largest_force_left_ev_per_angstrom": 0.032}, "structure_from_the_learned_potential": {"cubic_cell_side_angstrom": 10.32, "positions_angstrom": {"Al": [[0.169, 7.273, 0.874], [9.786, 6.055, 8.487]], "Mg": [[1.432, 8.966, 2.7], [4.321, 1.505, 3.714], [2.336, 6.092, 8.46], [9.412, 2.263, 0.547], [7.035, 6.917, 3.138], [1.793, 8.808, 8.738], [1.208, 1.113, 5.202], [3.736, 3.884, 9.696], [1.273, 1.615, 8.426], [8.051, 3.161, 5.542], [4.063, 7.717, 4.832], [7.231, 2.226, 2.484]], "O": [[9.074, 1.475, 5.509], [1.841, 2.764, 3.744], [9.454, 6.054, 1.545], [3.171, 1.417, 1.871], [4.559, 5.789, 5.32], [6.94, 5.952, 1.098], [6.102, 4.273, 6.229], [2.637, 5.127, 2.816], [8.59, 9.902, 7.378], [7.788, 6.007, 4.651], [5.614, 6.766, 7.502], [3.46, 7.698, 8.806], [0.092, 9.544, 5.535], [2.156, 8.256, 4.462], [8.193, 3.603, 1.32], [10.249, 6.972, 4.93], [5.751, 9.097, 8.725], [4.764, 0.899, 7.559], [7.051, 1.078, 8.897], [2.205, 0.082, 7.495], [10.023, 8.835, 1.612], [6.74, 3.217, 4.109], [1.781, 7.285, 1.628], [0.782, 4.982, 7.813], [1.954, 4.707, 5.405], [1.124, 0.477, 3.236], [4.787, 0.697, 10.258], [0.409, 7.241, 9.452], [8.378, 9.481, 10.046], [7.751, 9.603, 4.849], [5.716, 5.316, 3.144], [9.714, 1.297, 9.127], [2.769, 2.206, 9.584], [4.345, 6.468, 1.366], [8.757, 5.12, 9.535], [1.062, 2.565, 6.685], [1.457, 7.676, 7.03], [0.789, 2.455, 1.293], [4.186, 3.499, 4.27], [5.102, 3.929, 0.797], [8.514, 0.897, 1.688], [9.629, 4.445, 5.717], [3.918, 4.812, 7.9], [5.654, 8.327, 3.87], [8.855, 6.538, 7.117], [2.453, 5.256, 0.038], [2.201, 10.038, 0.007], [7.515, 8.897, 2.318], [4.257, 8.863, 6.569], [3.354, 0.738, 5.238], [6.026, 0.672, 3.253]], "Si": [[5.585, 0.39, 8.881], [1.602, 1.765, 2.425], [8.485, 0.272, 8.841], [4.768, 8.064, 7.977], [0.802, 4.121, 6.426], [8.372, 5.122, 0.775], [5.481, 5.295, 1.507], [8.631, 9.65, 1.339], [2.77, 6.006, 1.422], [5.629, 4.39, 4.539], [3.613, 0.109, 6.688], [5.023, 5.375, 6.87], [9.054, 6.084, 5.601], [8.906, 10.234, 5.807], [6.661, 9.56, 3.621], [2.663, 4.138, 4.073], [0.958, 8.075, 5.57], [3.186, 0.96, 0.226]]}}, "structure_relaxed_by_dft": {"cubic_cell_side_angstrom": 10.32, "positions_angstrom": {"Al": [[0.136, 7.266, 0.877], [9.767, 6.067, 8.47]], "Mg": [[1.429, 8.939, 2.716], [4.325, 1.49, 3.724], [2.331, 6.09, 8.484], [9.422, 2.297, 0.542], [7.1, 6.905, 3.065], [1.814, 8.806, 8.76], [1.224, 1.107, 5.205], [3.726, 3.866, 9.702], [1.276, 1.629, 8.42], [8.088, 3.162, 5.488], [4.098, 7.738, 4.857], [7.222, 2.227, 2.45]], "O": [[9.086, 1.48, 5.479], [1.851, 2.722, 3.774], [9.347, 6.11, 1.546], [3.167, 1.407, 1.893], [4.533, 5.799, 5.324], [6.88, 5.946, 1.07], [6.104, 4.293, 6.21], [2.602, 5.074, 2.787], [8.604, 9.928, 7.368], [7.829, 6.033, 4.604], [5.618, 6.76, 7.493], [3.47, 7.675, 8.83], [0.117, 9.563, 5.549], [2.187, 8.277, 4.479], [8.168, 3.616, 1.3], [10.275, 7.002, 4.916], [5.754, 9.088, 8.751], [4.759, 0.899, 7.593], [7.05, 1.066, 8.93], [2.202, 0.085, 7.513], [10.033, 8.842, 1.615], [6.74, 3.234, 4.087], [1.746, 7.253, 1.636], [0.779, 4.993, 7.8], [1.942, 4.711, 5.387], [1.124, 0.449, 3.248], [4.788, 0.695, 10.277], [0.405, 7.222, 9.461], [8.438, 9.47, 10.029], [7.781, 9.594, 4.833], [5.712, 5.338, 3.155], [9.702, 1.329, 9.12], [2.766, 2.185, 9.598], [4.302, 6.464, 1.379], [8.754, 5.11, 9.525], [1.061, 2.571, 6.675], [1.474, 7.683, 7.039], [0.782, 2.453, 1.322], [4.188, 3.496, 4.265], [5.046, 3.928, 0.841], [8.524, 0.908, 1.665], [9.633, 4.462, 5.707], [3.925, 4.811, 7.904], [5.681, 8.32, 3.863], [8.859, 6.562, 7.089], [2.427, 5.228, 0.034], [2.202, 10.021, 0.038], [7.535, 8.895, 2.301], [4.254, 8.866, 6.602], [3.367, 0.727, 5.257], [6.048, 0.671, 3.253]], "Si": [[5.583, 0.376, 8.904], [1.595, 1.751, 2.442], [8.494, 0.282, 8.837], [4.775, 8.045, 8.002], [0.803, 4.13, 6.42], [8.32, 5.134, 0.753], [5.435, 5.295, 1.527], [8.651, 9.663, 1.329], [2.74, 5.981, 1.413], [5.622, 4.399, 4.534], [3.612, 0.111, 6.717], [5.013, 5.378, 6.861], [9.072, 6.113, 5.569], [8.925, 10.237, 5.793], [6.684, 9.551, 3.609], [2.653, 4.117, 4.064], [0.986, 8.086, 5.581], [3.183, 0.945, 0.244]]}}, "run_times": ["a learned potential's quench at 7 K/ps in LAMMPS, 4 melts to a run, 4 runs (398 to 401 atoms): 4,265 to 4,603 s each on 4 vCPUs (AMD EPYC).", "a learned potential's quench of 6 small cells in LAMMPS (80 atoms): 217 s on 4 vCPUs (AMD EPYC).", "r²SCAN relaxation, 6 runs (80 to 83 atoms): 18 to 56 s each on 16 vCPUs (AMD EPYC, Intel Xeon).", "r²SCAN single point, 6 runs (80 to 83 atoms): 8 to 18 s each on 16 vCPUs (Intel Xeon).", "HSE06 single point, 6 runs (80 to 83 atoms): 21 to 42 s each on 16 vCPUs (Intel Xeon)."]}